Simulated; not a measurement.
{"formula": "RbSi3As3", "space_group": "Pbam", "property": "effective masses", "method": {"name": "r²SCAN+rVV10 without spin–orbit coupling or phonons, as the bare bands' conductivity masses, averaged over each edge's carriers at 300 K", "program": "The DFT code and BoltzTraP2 26.3.1", "known_error": "We have no test on bands as narrow as its holes', whose masses depend strongly on the functional, and whose real carriers often hop as small polarons, while in our tests the electrons' masses of 12 semiconductors were 8% off HSE06's."}, "notes": ["A carrier's mass is the harmonic mean over directions.", "The distance to the next band is the least at one k-point, among the states within 0.1 eV of the edge.", "Coordinates of k are in the reciprocal axes of the conventional cell.", "The remaining notes are on the crystal's structure and ground state.", "The gap in r²SCAN+rVV10 is typically 20 to 30% too narrow, by our tests."], "values": {"electron_mass_mₑ": 0.38, "electron_masses_by_direction_mₑ": {"along c": 0.14, "along b": 2.5, "along a": 6.2}, "electron_density_of_states_mass_mₑ": 1.3, "effective_density_of_conduction_states_at_300_K_per_cm3": 3.7e+19, "conduction_bottom_at": "near k = (0.17, 0, 0)", "distance_to_the_next_conduction_band_eV": 0.0, "hole_mass_mₑ": 3.2, "hole_masses_by_direction_mₑ": {"along c": 1.8, "along a": 4.1, "along b": 6.6}, "hole_density_of_states_mass_mₑ": 6.5, "effective_density_of_valence_states_at_300_K_per_cm3": 4.1e+20, "valence_top_at": "near k = (0.42, 0.08, 0.06)", "distance_to_the_next_valence_band_eV": 0.0}, "structure": {"cell": {"a": 10.028, "b": 19.713, "c": 3.683}, "sites": [["Rb", "4g", 0.2048, 0.1939, 0], ["Si", "4g", 0.1123, 0.9854, 0], ["Si", "4g", 0.1738, 0.871, 0], ["Si", "4h", 0.0921, 0.4642, 0.5], ["As", "4g", 0.0859, 0.3877, 0], ["As", "4h", 0.0991, 0.8092, 0.5], ["As", "4h", 0.219, 0.0391, 0.5]], "relaxed_in": "r²SCAN+rVV10", "starting_structure": "a guess, made by putting other elements into another crystal's structure, and relaxing or resizing it with learned potentials"}, "ground_state": {"method": "r²SCAN+rVV10", "program": "dft", "energy_above_hull_meV_per_atom": 0, "magnetic_order": "none"}, "run_times": {"this_property": ["r²SCAN+rVV10 single point with band energies, 6 runs (28 atoms, 12 k-points): from 19 s (bands at 28 k-points) to 2.3 min (bands at 320 k-points) on 16 vCPUs, summing to 7.8 min.", "r²SCAN+rVV10 single point with band energies (28 atoms, 12 k-points, bands at 2 k-points): 20 s on 4 vCPUs (Intel Xeon).", "BoltzTraP2, band interpolation and Boltzmann transport (28 atoms, 8 bands, 651 irreducible k-points): 16 s on 4 vCPUs (Intel Xeon).", "Together these used 2.1 vCPU-hours."]}}